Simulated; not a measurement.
{"material": "Fm-3m Rh(100) on F-43m BN(110)", "family": "metals on semiconductors and insulators", "design": {"substrate": "BN F-43m", "film": "Rh", "fit": 1}, "method": "One abrupt interface between two stoichiometric slabs in vacuum, at 0 K, with the film strained to the substrate. Indices are on the axes of each space group's standard setting. Each crystal was relaxed beforehand in r²SCAN+rVV10 in VASP. The learned potential PET-MAD ranked its faces and endings, and with D3 chose the arrangement, and but for magnetic metals and some other magnets set the film's thinning and inner displacements and each slab's far face, which DFT holds as they are. r²SCAN+rVV10 in our DFT code (PAW, 480 eV, dipole correction) relaxed up to 6 Å on each side of the interface, and the same atoms of each slab alone, for up to three pairs of endings. The values are those of the pair with the highest work of separation less the cost of its two cuts, which is the potential's less what the bare slabs gain in DFT. Band edges are those of the unstrained bulk crystals in HSE06, plus any spin–orbit shift from r²SCAN in VASP, lined up by the atoms' potentials in each slab's middle, and followed to the interface along any field there.", "check_against_measurements": {"summary": "The barriers were compared with published measurements on 249 pairs, whatever face was measured and with a pair's two barriers related by its measured gap, and were 0.45 eV off for electrons and 0.53 for holes (root mean square), with the largest misses on wide gaps. Their differences between two substrates under one metal beat predicting none, though for electrons only narrowly without the gaps of over 5 eV, but those between two metals on one substrate didn't: they were 0.44 eV off against 0.38, though 70% of those measured at 0.2 eV or more had the right sign. The works were compared with those of 62 pairs, mostly from liquid drops on ceramics or glass and then raised by 28% (the median by which the solid metals' calculated surface energies exceed their liquids' measured surface tensions), and were 0.76 J/m² too high on average, most of all on nitrides, SiC and diamond, and their differences were worse than predicting none (1.04 against 0.54 J/m²). The dipole is unchecked. Where two metals' barriers were calculated to differ by 0.65 eV or more, the measured difference was typically a third of that, so a ranking of metals is the calculation's, and may not hold in real contacts. The 25 electron barriers that were calculated at 0.6 eV or less, with 1.5 eV or more for holes, were 0.5 eV too low on average. About a fifth of the library was added after this comparison: most of its magnets, ordered alloys and semimetals, every crystal of over 24 atoms, and those with Pr, Nd or a noble gas. Eleven electron barriers with those metals, seven of them Cr's, were then 0.77 eV off, or 0.43 without Cr on BN, which was 2.2 eV too low. Three more were stopped unfinished.", "properties": {"electron barrier": {"bar": "missed, with an error in a change of substrate of 0.63 eV, against a bar of 0.40 and 1.31 for predicting no change", "least_change_taken_as_resolved": "0.65 eV"}, "hole barrier": {"bar": "missed, with an error in a change of substrate of 0.80 eV, against a bar of 0.40 and 1.71 for predicting no change", "least_change_taken_as_resolved": "0.8 eV"}}, "failed": {"a barrier's change between two metals on one substrate": "an error of 0.44 eV, against a bar of 0.40 and 0.38 for predicting no change", "work of separation": "an error in a change of 1.04 J/m², against a bar of 0.45 and 0.54 for predicting no change"}}, "known_limit": "Against measurements of liquid metals on crystals with a gap, this method's works of separation did worse than predicting no change. They are those of ideal, clean faces, and can be many times the measured ones, above all on diamond, SiC and nitrides. Our DFT code often warns that a k-mesh, which is shifted off Γ, lacks the crystal's symmetry. For 107 bulk crystals with that warning, the HSE06 gaps were within 0.1 eV of VASP's. Its effect on the slabs is untested.", "warnings": ["Nothing tests how far the two crystals would react in time, or whether this interface could be grown. Other faces, endings or oxygen contents can give very different values."], "substrate": {"formula": "BN", "space_group": "F-43m", "lattice_lengths_A": [3.611, 3.611, 3.611], "face": "(110)", "cells_in_the_ending": 1, "outer_planes_before_relaxing": "BN, BN at 1.3 Å, BN at 2.6 Å", "on_the_relaxed_bare_face": "each element's outermost atom lies at a depth of 0.0 Å for N and 0.2 Å for B", "hse06_gap_eV": 5.79, "r2scan_rvv10_gap_without_spin_orbit_coupling_eV": 4.96, "spin_orbit_coupling_included": false, "bare_ionisation_energy_eV": 7.97, "bare_electron_affinity_eV": 2.17}, "film": {"formula": "Rh", "space_group": "Fm-3m", "lattice_lengths_A": [3.795, 3.795, 3.795], "face": "(100)", "cells_in_the_ending": 1, "outer_planes_before_relaxing": "Rh, Rh at 1.9 Å", "note": "The lattice lengths are the unstrained crystal's, and the bare levels the strained film's.", "bare_work_function_eV": 5.2}, "fit": "4 cells of Rh(100) on 3 of BN(110), with [001] along [001], in 27.7 Å² and 94 atoms; the film is strained by +0.9% and −4.9% in the plane and +2.0% along its normal", "values": {"electron_barrier_eV": 3.28, "hole_barrier_eV": 2.52, "work_of_separation_J_per_m2": 2.37, "shortest_distance_across_A": 2.09, "interface_dipole_eV": -0.25}, "standard_errors": {}, "definitions": {"electron_barrier_eV": "The substrate's conduction edge less the Fermi level.", "hole_barrier_eV": "The Fermi level less the substrate's valence edge.", "work_of_separation_J_per_m2": "The energy to part the interface into two relaxed slabs, with the film still strained.", "shortest_distance_across_A": "The shortest distance between an atom of the substrate and one of the film.", "interface_dipole_eV": "How far joining raises the film's levels against the substrate's, from where a common vacuum level puts them."}, "search": ["the learned potential PET-MAD, with D3's dispersion, relaxed 32 placings, and has a work of separation of 2.42 J/m² for this one", "BN ends, before relaxing and in one cell of its face, in BN, BN at 1.3 Å, BN at 2.6 Å"], "other_endings": [], "bonding": "shortest distance across 2.09 Å (Rh–N, the film's atom first); contacts within 1.17 times their covalent radii and 0.7 Å of both atoms' shortest: Rh–N 10.8 per nm² at 2.09–2.15 Å, Rh–B 10.8 per nm² at 2.14–2.31 Å", "structure": {"cell_A": [[0.0, 3.611, 0.0], [-7.659, 0.0, 0.0], [0.0, 0.0, 40.32]], "symbols": "B N B N B N B N B N B N B N B N B N B N B N B N B N B N B N B N B N B N B N B N B N B N B N B N B N B N B N B N B N B N B N B N B N Rh Rh Rh Rh Rh Rh Rh Rh Rh Rh Rh Rh Rh Rh Rh Rh Rh Rh Rh Rh Rh Rh Rh Rh Rh Rh Rh Rh", "substrate_atoms": 66, "positions_from_the_learned_potential_A": [[-5.11, 3.42, 7.32], [-3.83, 2.76, 7.1], [-3.83, 1.8, 8.32], [-5.11, 0.92, 8.34], [-5.11, 3.61, 9.66], [-3.83, 2.71, 9.65], [-3.83, 1.81, 10.91], [-5.11, 0.9, 10.91], [-5.11, 3.61, 12.19], [-3.83, 2.71, 12.19], [-3.83, 1.81, 13.47], [-5.11, 0.9, 13.47], [-5.11, 0.0, 14.74], [-3.83, 2.71, 14.74], [-3.83, 1.81, 16.02], [-5.11, 0.9, 16.02], [-5.11, 3.61, 17.27], [-3.83, 2.71, 17.28], [-3.83, 1.79, 18.56], [-5.11, 0.93, 18.56], [-5.09, 3.54, 19.71], [-3.83, 2.78, 19.7], [-2.55, 3.42, 7.32], [-1.28, 2.76, 7.1], [-1.28, 1.8, 8.32], [-2.55, 0.92, 8.34], [-2.55, 3.61, 9.66], [-1.28, 2.71, 9.65], [-1.28, 1.81, 10.91], [-2.55, 0.9, 10.91], [-2.55, 3.61, 12.19], [-1.28, 2.71, 12.19], [-1.28, 1.81, 13.47], [-2.55, 0.9, 13.47], [-2.55, 0.0, 14.74], [-1.28, 2.71, 14.74], [-1.28, 1.81, 16.02], [-2.55, 0.9, 16.02], [-2.55, 3.61, 17.27], [-1.27, 2.71, 17.3], [-1.28, 1.79, 18.58], [-2.55, 0.93, 18.56], [-2.57, 3.54, 19.71], [-1.31, 2.73, 19.81], [-0.0, 3.42, 7.32], [-6.38, 2.76, 7.1], [-6.38, 1.8, 8.32], [-0.0, 0.92, 8.34], [-7.66, 3.61, 9.66], [-6.38, 2.71, 9.65], [-6.38, 1.81, 10.91], [-7.66, 0.9, 10.91], [0.0, 3.61, 12.19], [-6.38, 2.71, 12.19], [-6.38, 1.81, 13.47], [-7.66, 0.9, 13.47], [-7.66, 0.0, 14.74], [-6.38, 2.71, 14.74], [-6.38, 1.81, 16.02], [0.0, 0.9, 16.02], [-7.66, 3.61, 17.29], [-6.39, 2.71, 17.3], [-6.38, 1.8, 18.58], [-0.0, 0.91, 18.6], [-0.0, 3.5, 19.79], [-6.35, 2.73, 19.81], [-7.66, 0.11, 33.22], [-0.0, 1.91, 31.36], [-7.66, 0.11, 29.43], [-0.0, 1.91, 27.5], [-0.0, 0.11, 25.6], [-0.0, 1.93, 23.73], [-7.66, 0.15, 21.91], [-3.83, 0.11, 33.22], [-3.83, 1.91, 31.36], [-3.83, 0.11, 29.43], [-3.83, 1.91, 27.5], [-3.83, 0.11, 25.54], [-3.83, 1.87, 23.55], [-3.83, 0.07, 21.57], [-1.91, 1.91, 33.22], [-1.92, 0.11, 31.36], [-1.91, 1.91, 29.43], [-1.92, 0.11, 27.5], [-1.93, 1.9, 25.57], [-1.94, 0.12, 23.65], [-1.84, 1.9, 21.7], [-5.74, 1.91, 33.22], [-5.75, 0.11, 31.36], [-5.74, 1.91, 29.43], [-5.75, 0.11, 27.5], [-5.74, 1.9, 25.57], [-5.73, 0.12, 23.65], [-5.82, 1.9, 21.7]], "relaxed_positions_A": [[-5.11, 3.42, 7.32], [-3.83, 2.76, 7.1], [-3.83, 1.8, 8.32], [-5.11, 0.92, 8.34], [-5.11, 3.61, 9.66], [-3.83, 2.71, 9.65], [-3.83, 1.81, 10.91], [-5.11, 0.9, 10.91], [-5.11, 3.61, 12.19], [-3.83, 2.71, 12.19], [-3.83, 1.81, 13.47], [-5.11, 0.9, 13.47], [-5.11, 0.0, 14.74], [-3.83, 2.71, 14.74], [-3.83, 1.81, 16.02], [-5.11, 0.9, 16.02], [-5.11, 3.61, 17.29], [-3.83, 2.71, 17.29], [-3.83, 1.79, 18.58], [-5.11, 0.92, 18.57], [-5.1, 3.55, 19.73], [-3.83, 2.79, 19.75], [-2.55, 3.42, 7.32], [-1.28, 2.76, 7.1], [-1.28, 1.8, 8.32], [-2.55, 0.92, 8.34], [-2.55, 3.61, 9.66], [-1.28, 2.71, 9.65], [-1.28, 1.81, 10.91], [-2.55, 0.9, 10.91], [-2.55, 3.61, 12.19], [-1.28, 2.71, 12.19], [-1.28, 1.81, 13.47], [-2.55, 0.9, 13.47], [-2.55, 0.0, 14.74], [-1.28, 2.71, 14.74], [-1.28, 1.81, 16.02], [-2.55, 0.9, 16.02], [-2.55, 3.61, 17.29], [-1.27, 2.71, 17.3], [-1.28, 1.79, 18.59], [-2.55, 0.92, 18.57], [-2.56, 3.55, 19.73], [-1.3, 2.72, 19.81], [-0.0, 3.42, 7.32], [-6.38, 2.76, 7.1], [-6.38, 1.8, 8.32], [-0.0, 0.92, 8.34], [-7.66, 3.61, 9.66], [-6.38, 2.71, 9.65], [-6.38, 1.81, 10.91], [-7.66, 0.9, 10.91], [0.0, 3.61, 12.19], [-6.38, 2.71, 12.19], [-6.38, 1.81, 13.47], [-7.66, 0.9, 13.47], [-7.66, 0.0, 14.74], [-6.38, 2.71, 14.74], [-6.38, 1.81, 16.02], [0.0, 0.9, 16.02], [-7.66, 3.61, 17.3], [-6.39, 2.71, 17.3], [-6.38, 1.79, 18.59], [-0.0, 0.9, 18.6], [-0.0, 3.51, 19.8], [-6.36, 2.72, 19.81], [-7.66, 0.07, 33.25], [0.0, 1.87, 31.39], [-7.66, 0.07, 29.46], [-0.0, 1.87, 27.53], [-0.0, 0.07, 25.62], [-0.0, 1.88, 23.73], [-7.66, 0.11, 21.92], [-3.83, 0.07, 33.25], [-3.83, 1.87, 31.39], [-3.83, 0.07, 29.46], [-3.83, 1.87, 27.53], [-3.83, 0.08, 25.59], [-3.83, 1.84, 23.6], [-3.83, 0.04, 21.65], [-1.91, 1.87, 33.25], [-1.91, 0.07, 31.39], [-1.91, 1.87, 29.46], [-1.92, 0.07, 27.53], [-1.93, 1.87, 25.6], [-1.93, 0.07, 23.67], [-1.85, 1.85, 21.7], [-5.74, 1.87, 33.25], [-5.74, 0.07, 31.39], [-5.74, 1.87, 29.46], [-5.75, 0.07, 27.53], [-5.73, 1.87, 25.6], [-5.73, 0.07, 23.67], [-5.81, 1.85, 21.7]], "largest_force_eV_per_A": 0.032}, "run_times": ["structure search with the learned potential PET-MAD and D3 (94 atoms): 251 s on 16 vCPUs (AMD EPYC).", "r²SCAN+rVV10 potentials and edges of a bulk crystal in our DFT code (2 atoms): 5 s on 16 vCPUs (AMD EPYC).", "HSE06 band edges of a bulk crystal in our DFT code (2 atoms): 6 s on 16 vCPUs (AMD EPYC).", "r²SCAN+rVV10 relaxation of a slab in our DFT code, 3 runs (28 to 94 atoms): 47 to 173 s each on 16 vCPUs (AMD EPYC, Intel Xeon).", "r²SCAN+rVV10 single point of a slab in our DFT code, 3 runs (28 to 94 atoms): 40 to 82 s each on 16 vCPUs (AMD EPYC, Intel Xeon)."]}